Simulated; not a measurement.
{"series": "Wet etching by HF₂⁻, with 3 further water molecules: Si–OH on a siloxane cage", "what_changes": "the cage", "about": "These values are gathered from the members' own records, and the series may have further members that aren't given here. A pair of members is compared in the methods that have both. The methods disagree on it if two put it in opposite orders, each by more than any stated margin, and it's otherwise too close to tell if one is within that margin. Signs are counted likewise. A percentage is null where the mean size is within the margin. Agreement between methods doesn't show that they're right.", "quantities": [{"quantity": "the free-energy barrier at 25 °C, in kJ/mol, as the largest rise from the separate reactants, their complex or an intermediate", "methods_and_checks": ["Each cluster is a free molecule, whose name gives the bond that breaks after a dash, or as atoms 1 and 2 of its SMILES, and one step's rate isn't a film's etch rate. The functionals' values are def2-TZVPD single points by PySCF 2.15.1, in SMD water unless another continuum is named, on B3LYP-D4's structures, which a learned potential proposed, and with B3LYP-D4's vibrations. Any CCSD(T) is Psi4 1.11's DLPNO, with MP2's correction to the basis limit and ωB97M-V's solvation. The separate reactants are the cluster alone, and the etchant with its waters, each at 1 mol/L but for water, which is pure. Every method's barrier is along the path whose top is the lowest found by ωB97M-V, though it may start from a minimum beside that path, and every method's highest free energy is on that same path, which needn't be the lowest by the other methods. These calculations missed their check against measurements. ωB97M-V's barriers are 13 kJ/mol (17%) off on average for molecules in water, and order 49 of 53 clearly different pairs rightly, but its differences are about as far off as the measured ones are large. Against films' etch rates it's 27 kJ/mol (30%) off for Si, Ge and their compounds, and 44 (54%) too low for metals' oxides. It orders only 24 of 35 clear pairs of films rightly, and wrongly makes nitride faster than silica in dilute HF, and Ge slower than Si in H₂O₂."], "members": [{"member": "Si–OH at a corner of the cage Si₄O₆, whose other corners bear H", "note": "Associative.", "ωB97M-V": 38.8, "PBE0-D3(BJ)": 44.1, "r²SCAN-D4": 34.2, "LC-ωPBE-D3(BJ)": 47.2, "ωB97M-V in C-PCM": 42.0}, {"member": "Si–OH at a corner of the cube Si₈O₁₂, whose other corners bear H", "note": "Associative.", "ωB97M-V": 67.4, "PBE0-D3(BJ)": 69.1, "r²SCAN-D4": 58.3, "LC-ωPBE-D3(BJ)": 72.1, "ωB97M-V in C-PCM": 70.5}], "agreement": {"margin": 4.0, "all methods": {"on_each_member's_sign": {"agree": 2, "disagree": 0}, "on_each_pair's_order": {"agree": 1, "disagree": 0}}, "PBE0-D3(BJ) against ωB97M-V": {"on_each_member's_sign": {"agree": 2, "disagree": 0}, "on_each_pair's_order": {"agree": 1, "disagree": 0}, "mean_difference": 3.5, "mean_absolute_difference_as_percent_of_the_mean_size": 6.6, "mean_absolute_difference_in_changes_between_members_as_percent_of_their_mean_size": 12.6}, "r²SCAN-D4 against ωB97M-V": {"on_each_member's_sign": {"agree": 2, "disagree": 0}, "on_each_pair's_order": {"agree": 1, "disagree": 0}, "mean_difference": -6.85, "mean_absolute_difference_as_percent_of_the_mean_size": 12.9, "mean_absolute_difference_in_changes_between_members_as_percent_of_their_mean_size": 15.7}, "LC-ωPBE-D3(BJ) against ωB97M-V": {"on_each_member's_sign": {"agree": 2, "disagree": 0}, "on_each_pair's_order": {"agree": 1, "disagree": 0}, "mean_difference": 6.55, "mean_absolute_difference_as_percent_of_the_mean_size": 12.3, "mean_absolute_difference_in_changes_between_members_as_percent_of_their_mean_size": 12.9}, "ωB97M-V in C-PCM against ωB97M-V": {"on_each_member's_sign": {"agree": 2, "disagree": 0}, "on_each_pair's_order": {"agree": 1, "disagree": 0}, "mean_difference": 3.15, "mean_absolute_difference_as_percent_of_the_mean_size": 5.9, "mean_absolute_difference_in_changes_between_members_as_percent_of_their_mean_size": 0.3}}}, {"quantity": "the path's highest free energy above the separate reactants at 25 °C, in kJ/mol", "methods_and_checks": ["Each cluster is a free molecule, whose name gives the bond that breaks after a dash, or as atoms 1 and 2 of its SMILES, and one step's rate isn't a film's etch rate. The functionals' values are def2-TZVPD single points by PySCF 2.15.1, in SMD water unless another continuum is named, on B3LYP-D4's structures, which a learned potential proposed, and with B3LYP-D4's vibrations. Any CCSD(T) is Psi4 1.11's DLPNO, with MP2's correction to the basis limit and ωB97M-V's solvation. The separate reactants are the cluster alone, and the etchant with its waters, each at 1 mol/L but for water, which is pure. Every method's barrier is along the path whose top is the lowest found by ωB97M-V, though it may start from a minimum beside that path, and every method's highest free energy is on that same path, which needn't be the lowest by the other methods. These calculations missed their check against measurements. ωB97M-V's barriers are 13 kJ/mol (17%) off on average for molecules in water, and order 49 of 53 clearly different pairs rightly, but its differences are about as far off as the measured ones are large. Against films' etch rates it's 27 kJ/mol (30%) off for Si, Ge and their compounds, and 44 (54%) too low for metals' oxides. It orders only 24 of 35 clear pairs of films rightly, and wrongly makes nitride faster than silica in dilute HF, and Ge slower than Si in H₂O₂."], "members": [{"member": "Si–OH at a corner of the cage Si₄O₆, whose other corners bear H", "ωB97M-V": 38.8, "PBE0-D3(BJ)": 44.1, "r²SCAN-D4": 34.2, "LC-ωPBE-D3(BJ)": 47.2, "ωB97M-V in C-PCM": 42.0}, {"member": "Si–OH at a corner of the cube Si₈O₁₂, whose other corners bear H", "ωB97M-V": 67.4, "PBE0-D3(BJ)": 69.1, "r²SCAN-D4": 58.3, "LC-ωPBE-D3(BJ)": 72.1, "ωB97M-V in C-PCM": 70.5}], "agreement": {"margin": 4.0, "all methods": {"on_each_member's_sign": {"agree": 2, "disagree": 0}, "on_each_pair's_order": {"agree": 1, "disagree": 0}}, "PBE0-D3(BJ) against ωB97M-V": {"on_each_member's_sign": {"agree": 2, "disagree": 0}, "on_each_pair's_order": {"agree": 1, "disagree": 0}, "mean_difference": 3.5, "mean_absolute_difference_as_percent_of_the_mean_size": 6.6, "mean_absolute_difference_in_changes_between_members_as_percent_of_their_mean_size": 12.6}, "r²SCAN-D4 against ωB97M-V": {"on_each_member's_sign": {"agree": 2, "disagree": 0}, "on_each_pair's_order": {"agree": 1, "disagree": 0}, "mean_difference": -6.85, "mean_absolute_difference_as_percent_of_the_mean_size": 12.9, "mean_absolute_difference_in_changes_between_members_as_percent_of_their_mean_size": 15.7}, "LC-ωPBE-D3(BJ) against ωB97M-V": {"on_each_member's_sign": {"agree": 2, "disagree": 0}, "on_each_pair's_order": {"agree": 1, "disagree": 0}, "mean_difference": 6.55, "mean_absolute_difference_as_percent_of_the_mean_size": 12.3, "mean_absolute_difference_in_changes_between_members_as_percent_of_their_mean_size": 12.9}, "ωB97M-V in C-PCM against ωB97M-V": {"on_each_member's_sign": {"agree": 2, "disagree": 0}, "on_each_pair's_order": {"agree": 1, "disagree": 0}, "mean_difference": 3.15, "mean_absolute_difference_as_percent_of_the_mean_size": 5.9, "mean_absolute_difference_in_changes_between_members_as_percent_of_their_mean_size": 0.3}}}]}